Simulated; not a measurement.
{"material": "amorphous Si₇₇Y₁₃Mg₅Ta₅ oxynitride with 17% N", "family": "silicate, aluminate and oxynitride glasses", "design": {"Al": 0, "Mg": 5, "Sr": 0, "La": 0, "Y": 13, "Sc": 0, "Ta": 5, "Ti": 0, "nitrogen": 17}, "nominal_atomic_percent": {"Si": 27.89, "Y": 4.71, "Mg": 1.81, "Ta": 1.81, "O": 52.93, "N": 10.84}, "method": "One small cell of this glass, which a learned potential quenched from the melt. r²SCAN in the DFT code relaxed the atoms without spin, in a cell whose volume the potential had set, and HSE06 was run on the result. A gap lies between a cell's highest filled and lowest empty levels at Γ, so tail and defect states count. The formation energy is from the elements' crystals and O₂ and N₂ molecules, with no correction. The quench is many orders of magnitude faster than any real melt's, and the glass has no hydrogen or pores, so a deposited film may be denser or lighter. This composition may crystallise, unmix or lose nitrogen when it is really melted.", "check_against_measurements": "None of these values has been checked against measurements.", "atoms_in_the_cell": {"Mg": 2, "N": 9, "O": 43, "Si": 23, "Ta": 1, "Y": 4}, "shows_crystalline_order": false, "formation_energy_ev_per_atom": -2.628, "r2scan_gap_ev": 1.688, "hse06_gap_ev": 2.657, "relaxation": {"converged": true, "steps": 6, "energy_change_ev": -0.168, "largest_force_left_ev_per_angstrom": 0.055}, "structure_from_the_learned_potential": {"cubic_cell_side_angstrom": 10.411, "positions_angstrom": {"Mg": [[10.191, 3.274, 0.436], [1.583, 7.451, 1.37]], "N": [[4.333, 8.478, 9.541], [6.292, 6.655, 6.578], [6.864, 8.927, 8.386], [5.706, 3.029, 5.768], [4.546, 2.168, 3.708], [1.731, 6.243, 5.014], [8.373, 7.68, 10.346], [4.172, 4.857, 1.207], [2.494, 7.246, 7.493]], "O": [[8.683, 2.534, 4.811], [3.239, 4.11, 5.073], [7.918, 3.086, 7.314], [10.105, 7.283, 2.001], [7.762, 6.158, 1.982], [3.107, 0.204, 2.879], [4.44, 1.62, 0.991], [3.156, 1.744, 6.219], [1.527, 4.358, 7.197], [6.935, 0.883, 2.867], [2.975, 7.935, 2.699], [8.439, 8.455, 6.413], [6.647, 5.396, 9.908], [3.343, 1.766, 8.89], [0.898, 9.39, 2.94], [0.452, 1.369, 3.965], [10.3, 1.855, 9.555], [4.254, 5.739, 8.986], [2.115, 6.964, 10.026], [6.804, 3.965, 3.142], [5.622, 0.648, 9.295], [9.396, 5.066, 10.021], [7.811, 8.782, 2.361], [8.465, 5.646, 4.445], [4.137, 7.341, 5.158], [9.498, 9.81, 8.914], [5.943, 6.363, 3.855], [1.495, 0.316, 7.893], [1.832, 5.42, 2.204], [9.883, 3.546, 2.543], [9.139, 9.796, 4.42], [8.277, 6.385, 8.109], [2.46, 2.822, 2.094], [9.362, 0.479, 2.055], [1.581, 4.114, 10.383], [9.728, 1.178, 6.979], [7.57, 10.275, 0.299], [2.295, 8.98, 5.083], [6.454, 8.834, 4.848], [7.414, 0.687, 5.825], [4.216, 10.117, 7.413], [5.281, 3.369, 9.512], [0.587, 3.855, 4.829]], "Si": [[1.783, 4.669, 5.672], [8.107, 9.232, 9.562], [4.095, 2.699, 5.297], [5.21, 9.557, 8.671], [7.404, 7.615, 7.377], [2.444, 9.264, 3.471], [2.592, 7.511, 5.861], [5.766, 7.373, 5.199], [3.382, 7.272, 8.95], [10.386, 0.735, 8.441], [10.18, 0.018, 3.374], [5.035, 4.917, 10.183], [7.827, 10.353, 1.88], [4.676, 1.838, 9.809], [8.443, 1.912, 6.4], [7.287, 5.504, 3.392], [3.015, 0.824, 7.586], [7.854, 9.549, 5.372], [8.555, 7.548, 1.606], [3.602, 1.674, 2.386], [8.163, 6.079, 9.728], [2.554, 4.26, 1.242], [10.108, 2.797, 3.947]], "Ta": [[6.466, 2.37, 4.075]], "Y": [[3.691, 5.932, 3.364], [0.007, 5.724, 3.524], [6.343, 4.482, 7.451], [0.959, 5.554, 8.808]]}}, "structure_relaxed_by_dft": {"cubic_cell_side_angstrom": 10.411, "positions_angstrom": {"Mg": [[10.168, 3.278, 0.408], [1.59, 7.409, 1.321]], "N": [[4.35, 8.454, 9.562], [6.271, 6.677, 6.575], [6.866, 8.921, 8.398], [5.679, 3.094, 5.734], [4.542, 2.131, 3.715], [1.75, 6.248, 4.997], [8.381, 7.68, 10.344], [4.17, 4.836, 1.204], [2.538, 7.208, 7.489]], "O": [[8.669, 2.55, 4.828], [3.239, 4.107, 5.03], [7.915, 3.089, 7.329], [10.124, 7.307, 1.989], [7.804, 6.154, 2.0], [3.085, 0.198, 2.877], [4.425, 1.602, 0.979], [3.15, 1.743, 6.219], [1.552, 4.324, 7.172], [6.927, 0.914, 2.816], [2.914, 7.955, 2.672], [8.437, 8.449, 6.41], [6.653, 5.386, 9.94], [3.35, 1.777, 8.882], [0.863, 9.42, 3.005], [0.436, 1.408, 3.982], [10.282, 1.843, 9.55], [4.29, 5.702, 8.963], [2.15, 6.894, 10.009], [6.808, 3.964, 3.124], [5.626, 0.636, 9.31], [9.39, 5.064, 10.022], [7.841, 8.79, 2.357], [8.474, 5.62, 4.459], [4.141, 7.342, 5.115], [9.53, 9.787, 8.918], [5.961, 6.36, 3.846], [1.502, 0.31, 7.906], [1.836, 5.402, 2.208], [9.859, 3.572, 2.551], [9.092, 9.844, 4.436], [8.24, 6.378, 8.116], [2.465, 2.811, 2.107], [9.359, 0.502, 2.069], [1.578, 4.088, 10.385], [9.714, 1.162, 6.985], [7.616, 10.288, 0.29], [2.325, 8.98, 5.097], [6.45, 8.847, 4.856], [7.374, 0.7, 5.873], [4.209, 10.112, 7.438], [5.303, 3.349, 9.52], [0.591, 3.891, 4.805]], "Si": [[1.795, 4.669, 5.661], [8.121, 9.241, 9.549], [4.074, 2.692, 5.29], [5.204, 9.55, 8.701], [7.39, 7.621, 7.379], [2.41, 9.265, 3.49], [2.602, 7.505, 5.873], [5.762, 7.381, 5.179], [3.414, 7.257, 8.953], [10.395, 0.729, 8.44], [10.152, 0.067, 3.407], [5.039, 4.894, 10.182], [7.835, 10.361, 1.876], [4.677, 1.828, 9.8], [8.438, 1.913, 6.412], [7.306, 5.5, 3.403], [3.018, 0.816, 7.596], [7.833, 9.566, 5.402], [8.572, 7.554, 1.602], [3.596, 1.654, 2.369], [8.158, 6.073, 9.739], [2.554, 4.247, 1.242], [10.093, 2.835, 3.959]], "Ta": [[6.446, 2.382, 4.078]], "Y": [[3.678, 5.975, 3.334], [0.011, 5.748, 3.514], [6.35, 4.503, 7.455], [0.991, 5.531, 8.788]]}}, "run_times": ["a learned potential's quench at 7 K/ps in LAMMPS, 4 melts to a run, 4 runs (401 to 403 atoms): 3,247 to 3,753 s each on 4 vCPUs (AMD EPYC, Intel Xeon).", "a learned potential's quench of 6 small cells in LAMMPS (82 atoms): 224 s on 4 vCPUs (AMD EPYC).", "r²SCAN relaxation, 6 runs (78 to 82 atoms): 40 to 161 s each on 16 vCPUs (Intel Xeon).", "r²SCAN single point, 6 runs (78 to 82 atoms): 8 to 17 s each on 16 vCPUs (Intel Xeon).", "HSE06 single point, 6 runs (78 to 82 atoms): 21 to 38 s each on 16 vCPUs (Intel Xeon)."]}